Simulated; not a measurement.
{"film": "amorphous In–Zn oxide (In:Zn = 1:1)", "defect": "an oxygen vacancy", "series": "Oxygen vacancies in amorphous In–Zn oxide (In:Zn = 1:1), from site to site", "method": "Plane-wave PAW DFT in our DFT code, at the one k-point (¼, ¼, ¼) and at the film's own fixed lattice. r²SCAN found the structures, with the middle of a smooth cutoff at 330 eV in the searches and then at 540 eV. HSE06, DD-PBE0 and HISS are single points at those structures, at 510 eV. DD-PBE0 has 1/ε∞ = 0.248 of exact exchange, by the film's calculated ε∞, and HISS is a double range-separated hybrid. An even number of electrons was relaxed without spin, and then tested for a lower magnetic state in r²SCAN, but in the hybrids only at saddles with a narrow gap. \"HSE06, relaxed\" is no single point, but has each structure converged again in HSE06. At each charge DFT relaxed starting structures about the site, and for a full shell that stayed there a learned potential proposed more. The lowest form at the site was taken, which needn't be the lowest in the cell. Where hops were searched, it then settled, step by step, into any lower minimum that it reaches with its electrons kept, either over less than 0.2 eV or, if that minimum is no hop away, by a way no higher than its lowest hop. Values are for the settled form unless they say otherwise. A vacancy lies at that O site of the perfect film which is left over when all O are matched to those by the least movement, so it can move while trapped electrons stay on some of the same metals. An ionised one often settles at another site, and its main level then includes that move. Annealing, which wasn't done, would let an ionised one find lower sites and the glass close up further about it, and so raise its levels. A hop moves an O or H by over 1.5 Å to another site, or changes what an H is bonded to. It keeps any trapped electrons at every minimum and saddle on its way, and in r²SCAN has a barrier back of at least 0.15 eV. Its barrier is r²SCAN's highest saddle over the start, with no zero-point energy or correction for images. Where it has several, those within 0.1 eV of that one were tested too, and some lower ones, as where its prefactor is large. Its rate adds the waiting time over any of them that lengthens the wait by a quarter or more in some method. An untested one may still be the slowest. A rate is along that one way, and counts no time in any minimum but the start. A hop's end may fall further. A single hop may be undone, so these aren't the activation energies of diffusion. Climbing-image nudged elastic bands (NEBs) ran towards the likeliest neighbouring minima. A saddle was sought at each hump, and any that converged was relaxed down both sides, until saddles, or NEBs with no hump, joined the two ends, or a few rounds had run. The lowest hops found are given, with each sort of end in turn. Rates are from harmonic transition-state theory with quantum modes and no thermal expansion, times Skodje and Truhlar's tunnelling factor for a parabolic barrier. A prefactor is one saddle's rate divided by exp(−barrier/kT), so it includes the zero-point energy, which the barrier leaves out. Every method's rate has r²SCAN's prefactor, in which any other mode within 15 cm⁻¹ of zero counts as 15. The modes are the whole cell's, at the lower cutoff. Structures and charges are r²SCAN's. In, Ga and Zn count as bonded to O within 2.65, 2.35 and 2.5 Å, and to H within 2.45, 2.2 and 2.25. A bond to O is broken or made if it passes that by 0.15 Å on both sides. Coordinates are in Å from the O, the vacant site, the H or the middle of two H.", "film's_making": "The film is modelled by 7 cubic, periodic and stoichiometric cells of 162 atoms, with no surface and no hydrogen of their own. A learned potential cooled each from a melt, at 10 K/ps from 1,900 to 700 K, at no pressure. 5 more of this film's cells were dropped for beginning to crystallise. r²SCAN relaxed the cells to zero pressure, though a cube keeps a shear stress of about 1 GPa, and aged them: it put a vacancy (neutral, and +2) or a proton at each O, or a hydride beside each metal atom, relaxed, undid that and relaxed again, and kept any form that was over 0.04 eV lower with no O–O or metal–metal bond. A wider search can still find lower ones. A sputtered or ALD film isn't made so, and its structure may differ.", "known_errors": "At 34 sites r²SCAN's search was repeated with twice the effort and another seed. Of their 50 lowest barriers, 37 stayed within 0.05 eV. The rest moved by a median of 24%, and three several-fold, mostly as the defect began in another form. At the full cutoff and with opposite finite differences, 12 hops' r²SCAN prefactors moved by 0.08 of a decade (root mean square; 20%), but the harmonic approximation itself wasn't tested. Converged again in cells eight times as large, in r²SCAN at the lower cutoff, 61 barriers moved by 0.10 eV (root mean square; 12% of their mean), and most where the defect rearranges the film widely. Nine more had saddles whose filled level lay over r²SCAN's conduction edge or within 0.3 eV of it, and at least four of those ionised. Even with their electrons kept at the defect, the nine fell by 25% on average (17% in HSE06 at those structures), and two by over 75%. At the same structures, 31 r²SCAN barriers differed in VASP by 0.05 eV (root mean square; 6%). Against the RPA at the same structures, 36 barriers of defects with H were on average 12% lower in r²SCAN, and 7 to 8% in HSE06 and DD-PBE0, while HISS's scattered by 12%. For 24 of bare vacancies, the root mean square difference was 5% in HSE06 and DD-PBE0, 10% in r²SCAN and 14% in HISS. ", "lab_check": "We found no measured barrier or rate that is known to be this defect's, so these values are unchecked. Models of films' anneals and transistors' drift that were built on like calculations have missed their tests against measurements.", "cell": {"atoms": "In36 Zn36 O90", "side_Å": 12.79, "film's_density_g/cm³": 6.32}, "site": "cell 5, site 127 (InZn2), an O that was chosen at random, apart from its cell's others", "charges": [{"charge": "+2", "start": {"vacant_O_site_in_the_perfect_film": {"its_metals_(and_how_many_O_each_has)": "Zn at 1.84 Å (4 O), Zn at 1.90 Å (4 O), In at 2.09 Å (5 O)", "Bader_charge_e": -1.26, "electron's_potential_energy_over_the_mean_at_O_eV": 0.63}}, "search": "10 relaxations at neighbouring places, 24 NEBs and 22 saddles", "hops": [{"hop": "the vacancy moves", "saddles_on_the_way": 2, "film's_change": {"furthest_move": "O by 3.15 Å", "move_over_0.5_Å": "7 O, 1 Zn and 2 In", "bonds_broken": "2 In–O and 7 Zn–O", "bonds_made": "2 In–O and 6 Zn–O"}, "saddle": {"its_unstable_mode_moves_most": "O", "moving_O's_metals": "Zn at 1.83 Å (4 O), In at 2.00 Å (4 O)", "atoms_within_3.5_Å_of_the_moving_O_xyz": "O 0.00 0.00 0.00; Zn 0.01 0.72 -1.68; In 1.53 0.00 1.28; O -1.84 -2.01 0.91; Zn 1.20 -2.14 -1.91; O 1.46 2.19 -1.69; O -1.82 1.73 -1.91; O 1.57 -2.04 1.87; O -0.48 -0.06 3.19; O 3.28 0.66 0.39; In -0.51 -2.18 2.53; In -1.88 2.88 -0.18; O -2.97 1.52 0.92", "imaginary_wavenumber_cm⁻¹": 124}, "end": {"metals_about_the_emptied_site": "InZn2"}, "end_over_the_start_eV": {"r²SCAN": 0.21, "HSE06": 0.38, "DD-PBE0": 0.37, "HISS": 0.47, "HSE06, relaxed": 0.38}, "barrier_eV": {"r²SCAN": 0.94, "HSE06": 1.2, "DD-PBE0": 1.19, "HISS": 1.4, "HSE06, relaxed": 1.2}, "barrier's_range_across_methods": {"eV": 0.45, "percent_of_their_mean": 38}, "zero-point_change_eV": -0.04, "rates": {"100 °C": {"prefactor_THz": 88.0, "log10_of_the_rate_per_second": {"r²SCAN": 1.2, "HSE06": -2.2, "DD-PBE0": -2.2, "HISS": -4.9, "HSE06, relaxed": -2.3}, "range_in_decades": 6.1}, "250 °C": {"prefactor_THz": 82.0, "log10_of_the_rate_per_second": {"r²SCAN": 4.8, "HSE06": 2.4, "DD-PBE0": 2.4, "HISS": 0.5, "HSE06, relaxed": 2.3}, "range_in_decades": 4.4}, "400 °C": {"prefactor_THz": 80.0, "log10_of_the_rate_per_second": {"r²SCAN": 6.8, "HSE06": 4.9, "DD-PBE0": 5.0, "HISS": 3.4, "HSE06, relaxed": 4.9}, "range_in_decades": 3.4}}}, {"hop": "the vacancy moves", "saddles_on_the_way": 2, "film's_change": {"furthest_move": "O by 2.66 Å", "move_over_0.5_Å": "4 O, 3 Zn and 1 In", "bonds_broken": "2 In–O and 5 Zn–O", "bonds_made": "2 In–O and 5 Zn–O"}, "saddle": {"its_unstable_mode_moves_most": "O", "moving_O's_metals": "Zn at 1.83 Å (3 O), Zn at 1.93 Å (4 O), In at 2.43 Å (5 O)", "atoms_within_3.5_Å_of_the_moving_O_xyz": "O 0.00 0.00 0.00; Zn -1.46 -0.63 -0.89; Zn 1.79 0.71 0.11; In 0.45 -1.12 2.11; O -0.86 0.35 2.61; In -0.20 2.76 -0.27; O 2.37 -0.78 1.29; O 1.32 2.39 1.16; O -1.30 -0.79 -2.79; Zn 0.18 0.32 -3.17; O -3.21 0.20 -0.93; O -1.64 2.66 1.27; Zn -0.12 2.15 2.61", "imaginary_wavenumber_cm⁻¹": 126}, "end": {"metals_about_the_emptied_site": "InZn3"}, "end_over_the_start_eV": {"r²SCAN": 0.12, "HSE06": 0.27, "DD-PBE0": 0.27, "HISS": 0.3, "HSE06, relaxed": 0.27}, "barrier_eV": {"r²SCAN": 1.19, "HSE06": 1.4, "DD-PBE0": 1.4, "HISS": 1.51, "HSE06, relaxed": 1.42}, "barrier's_range_across_methods": {"eV": 0.32, "percent_of_their_mean": 23}, "zero-point_change_eV": -0.02, "rates": {"100 °C": {"prefactor_THz": 11.0, "log10_of_the_rate_per_second": {"r²SCAN": -3.0, "HSE06": -5.9, "DD-PBE0": -5.9, "HISS": -7.3, "HSE06, relaxed": -6.1}, "range_in_decades": 4.3}, "250 °C": {"prefactor_THz": 10.0, "log10_of_the_rate_per_second": {"r²SCAN": 1.6, "HSE06": -0.5, "DD-PBE0": -0.5, "HISS": -1.5, "HSE06, relaxed": -0.7}, "range_in_decades": 3.1}, "400 °C": {"prefactor_THz": 10.0, "log10_of_the_rate_per_second": {"r²SCAN": 4.1, "HSE06": 2.5, "DD-PBE0": 2.5, "HISS": 1.7, "HSE06, relaxed": 2.4}, "range_in_decades": 2.4}}}, {"hop": "the vacancy moves", "saddles_on_the_way": 2, "at_the_highest": "a rearrangement on the way", "film's_change": {"furthest_move": "O by 2.58 Å", "move_over_0.5_Å": "7 O, 2 Zn and 2 In", "bonds_broken": "6 In–O and 7 Zn–O", "bonds_made": "4 In–O and 7 Zn–O"}, "saddle": {"its_unstable_mode_moves_most": "Zn", "moving_O's_metals": "In at 2.20 Å (6 O), In at 2.29 Å (5 O), In at 2.35 Å (5 O), Zn at 2.42 Å (4 O)", "atoms_within_3.5_Å_of_the_moving_O_xyz": "O 0.00 0.00 0.00; In -1.98 0.90 0.32; In 0.49 -0.32 2.22; In -0.24 -2.30 -0.37; Zn 0.99 1.59 -1.53; O -1.62 0.46 2.34; O 2.48 -0.38 1.53; O 1.80 -2.22 -0.93; O -1.81 -1.93 -1.69; O -2.62 0.76 -1.62; O -0.44 2.89 -1.82; O -1.41 3.01 1.00", "imaginary_wavenumber_cm⁻¹": 124}, "end": {"metals_about_the_emptied_site": "In3"}, "end_over_the_start_eV": {"r²SCAN": 0.78, "HSE06": 0.94, "DD-PBE0": 0.94, "HISS": 1.08}, "barrier_eV": {"r²SCAN": 1.25, "HSE06": 1.44, "DD-PBE0": 1.44, "HISS": 1.71}, "barrier's_range_across_methods": {"eV": 0.46, "percent_of_their_mean": 31}, "zero-point_change_eV": -0.06, "rates": {"100 °C": {"prefactor_THz": 140.0, "log10_of_the_rate_per_second": {"r²SCAN": -2.8, "HSE06": -5.3, "DD-PBE0": -5.4, "HISS": -9.0}, "range_in_decades": 6.2}, "250 °C": {"prefactor_THz": 110.0, "log10_of_the_rate_per_second": {"r²SCAN": 2.0, "HSE06": 0.2, "DD-PBE0": 0.1, "HISS": -2.5}, "range_in_decades": 4.4}, "400 °C": {"prefactor_THz": 100.0, "log10_of_the_rate_per_second": {"r²SCAN": 4.6, "HSE06": 3.2, "DD-PBE0": 3.2, "HISS": 1.2}, "range_in_decades": 3.4}}, "notes": ["At the saddle, a run in relaxed HSE06 failed.", "At the end, relaxing in HSE06 led to another structure, with a move of 1.1 Å, so that has no value."]}]}, {"charge": "0", "start": {"vacant_O_site_in_the_perfect_film": {"its_metals_(and_how_many_O_each_has)": "Zn at 1.84 Å (4 O), Zn at 1.90 Å (4 O), In at 2.09 Å (5 O)", "Bader_charge_e": -1.26, "electron's_potential_energy_over_the_mean_at_O_eV": 0.63}, "trapped_electrons": {"of_the_highest_filled_level": "Zn with 3 O has 14% (and gains 0.49 e), Zn with 3 O has 10% (and gains 0.31 e), In with 3 O has 9% (and gains 0.45 e)", "closest_of_those_metals": "Zn–In at 2.60 Å, against 3.37 in the perfect film"}}, "search": "11 relaxations at neighbouring places, 20 NEBs and 21 saddles", "ionising": "It can give electrons to the conduction band. In r²SCAN the lowest such way found has its top 0.66 eV over the start. That is only an upper bound, and has no rate, since the band lies well over its true edge at this k-point.", "hops": "None with a converged saddle and its electrons trapped all the way was found within about 3.5 eV, which doesn't show that there is none."}], "note_on_the_runs": "A run of rough relaxations has up to four, with the time of all and the steps of the longest.", "run_times": ["rough r²SCAN relaxations of a search, in our DFT code, 6 runs (161 atoms): 156 to 310 s each on 8 vCPUs (AMD EPYC).", "rough r²SCAN bands, with their saddles and descents, in our DFT code, 44 runs (161 atoms): 105 to 1,590 s each on 8 vCPUs (AMD EPYC, Intel Xeon).", "r²SCAN saddle search and single point, in our DFT code, 4 runs (161 atoms): 284 to 325 s each on 8 vCPUs (AMD EPYC).", "single points in HSE06, DD-PBE0, HISS, with the search for lower states, in our DFT code, 6 runs (161 atoms): 35 to 49 s each on one H200.", "HSE06 saddle search and single point, in our DFT code, 2 runs (161 atoms): 25 to 27 s each on one H200.", "r²SCAN relaxation and single point, in our DFT code, 3 runs (161 atoms): 257 to 288 s each on 8 vCPUs (AMD EPYC).", "HSE06 relaxation and single point, in our DFT code, 3 runs (161 atoms): 19 to 23 s each on one H200.", "the whole cell's rough r²SCAN force constants, by finite differences, in our DFT code, 4 runs (161 atoms): 146 to 175 s each on one H200."]}